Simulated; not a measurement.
{"property": "energy of slip along a plane", "host": "Si", "host_structure": "diamond-cubic", "slip": "slip by 1/2[1 -1 0] on (1 1 1), in the shuffle set", "condition": "−2% of biaxial strain", "series": ["The slip by 1/2[1 -1 0] on (1 1 1), in the shuffle set in diamond-cubic Si, by biaxial strain"], "definition": "It's the generalised stacking-fault energy: the excess over the perfect crystal, for each unit of area, as the crystal above a plane slips on that below. Its highest value is the unstable fault energy, and isn't a dislocation's Peierls barrier. On the straight path the atoms and the cell relax only along the normal. Its second half mirrors its first. On the free path they also relax sideways, at right angles to the vector. No atom relaxes along the vector, and the plane keeps its smallest cell, so a lower route may exist. The strain lies in the fault's plane, and the crystal is free along the normal.", "method": "r²SCAN, with plane waves and PAW, in a leaning periodic cell of 14 atoms with no vacuum, and one slip plane in its 22 Å. The learned potential PET-MAD mapped 143 shifts, up to 1.4 Å to either side of the straight path, in the unstrained neutral crystal. Its lowest route gave the free path's starts. The plane waves faded out smoothly about a cutoff of 300 eV, with Gaussian smearing of 0.05 eV, and energies are taken to zero width. It was relaxed on 7×7×1 k-points, and its energy is on 12×12×1. The DFT code's search for lower electronic states ran on each final structure, and included magnetic ones. HSE06, PBEsol and LDA repeated the highest points as single points on r²SCAN's structures, at 300, 300 and 300 eV. The structures were scaled by 0.998 for PBEsol and 0.992 for LDA, which brings the pure host to that functional's own volume. HSE06 took the coarser mesh, and its energies add r²SCAN's change from that to the finer one. There is no spin–orbit coupling, and no vibration or temperature. Neighbours are listed out to 2.88 Å, or to 1.22 times the nearest one's distance if that is more.", "known_errors": "The energy of slip hasn't been checked against measurements. Cells half as long again moved six curves' tops by 0.3% on average. A search on a wider grid, with about four times the points, found no lower unbroken path for any of 20 curves drawn at random. The effect of strain or of carriers hasn't been checked against measurements.", "geometry_r2SCAN": {"vector_in_the_printed_cells_ang": [1.886, -3.267, 0.0], "its_length_ang": 3.773, "gap_between_the_atomic_planes_ang": 2.354}, "straight_path": {"highest_energy_mJ_per_m2": {"r2SCAN": 1754, "HSE06": 1838, "PBEsol": 1362, "LDA": 1395}, "agreement": "The methods agree on the sign. They span 476, or 30% of their mean size.", "its_share_of_the_vector": 0.5, "steepest_slope_r2SCAN_GPa": 15.52, "curve_r2SCAN": {"share_of_the_vector": [0.071, 0.143, 0.214, 0.286, 0.357, 0.429, 0.5], "energy_mJ_per_m2": [53.0, 213, 482, 851, 1264, 1612, 1754], "restoring_stress_GPa": [3.95, 7.97, 11.96, 15.11, 14.82, 9.8, 0.0], "expansion_along_the_normal_ang": [0.01, 0.0, -0.02, -0.04, -0.01, -0.02, -0.05], "gap_on_the_mesh_eV": [0.56, 0.38, 0.16, 0.0, 0.0, 0.0, 0.0], "shortest_distance_across_the_plane_ang": ["Si–Si 2.36", "Si–Si 2.38", "Si–Si 2.41", "Si–Si 2.46", "Si–Si 2.54", "Si–Si 2.66", "Si–Si 2.82"]}, "at_the_highest_point_r2SCAN": {"on_the_coarser_mesh_mJ_per_m2": 1764, "nearest_inequivalent_atoms": [{"element": "Si", "height_ang": -5.13, "neighbours_ang": "3 Si at 2.328, 1 Si at 2.355", "bader_charge_e": -0.01}, {"element": "Si", "height_ang": -4.31, "neighbours_ang": "3 Si at 2.328, 1 Si at 2.364", "bader_charge_e": -0.01}, {"element": "Si", "height_ang": -1.95, "neighbours_ang": "3 Si at 2.355, 1 Si at 2.364", "bader_charge_e": 0.07}, {"element": "Si", "height_ang": -1.05, "neighbours_ang": "3 Si at 2.355, 2 Si at 2.825", "bader_charge_e": -0.05}], "cell_ang": [[3.773, 0.0, 0.0], [1.886, 3.267, 0.0], [-0.943, -0.545, 22.145]], "atoms_ang": ["Si 0.000 0.000 1.210", "Si 1.886 1.089 2.030", "Si 1.886 1.089 4.386", "Si 3.773 2.178 5.206", "Si 3.773 2.178 7.570", "Si 0.000 0.000 8.466", "Si 2.830 1.634 10.568", "Si 4.716 2.723 11.464", "Si 4.716 2.723 13.827", "Si 0.943 0.545 14.648", "Si 0.943 0.545 17.003", "Si 2.830 1.634 17.824", "Si 2.830 1.634 20.179", "Si 4.716 2.723 21.000"]}}, "free_path": {"highest_energy_mJ_per_m2": {"r2SCAN": 1670, "HSE06": 1754, "PBEsol": 1273, "LDA": 1303}, "agreement": "The methods agree on the sign. They span 481, or 32% of their mean size.", "its_share_of_the_vector": 0.5, "curve_r2SCAN": {"share_of_the_vector": [0.071, 0.143, 0.214, 0.286, 0.357, 0.429, 0.5, 0.571, 0.643, 0.714, 0.786, 0.857, 0.929], "energy_mJ_per_m2": [53.0, 213, 480, 842, 1231, 1544, 1670, 1544, 1231, 842, 480, 213, 53.0], "restoring_stress_GPa": [3.94, 7.93, 11.83, 14.52, 13.53, 8.84, 0.0, -8.84, -13.53, -14.52, -11.83, -7.93, -3.94], "expansion_along_the_normal_ang": [0.01, -0.01, -0.02, -0.03, -0.02, -0.04, -0.08, -0.04, -0.02, -0.03, -0.02, -0.01, 0.01], "move_to_the_side_ang": [-0.01, -0.03, -0.07, -0.16, -0.33, -0.43, -0.48, -0.43, -0.33, -0.16, -0.07, -0.03, -0.01], "gap_on_the_mesh_eV": [0.56, 0.37, 0.14, 0.0, 0.0, 0.0, 0.0, 0.0, 0.0, 0.0, 0.14, 0.37, 0.56], "shortest_distance_across_the_plane_ang": ["Si–Si 2.36", "Si–Si 2.38", "Si–Si 2.41", "Si–Si 2.46", "Si–Si 2.53", "Si–Si 2.65", "Si–Si 2.81", "Si–Si 2.65", "Si–Si 2.53", "Si–Si 2.46", "Si–Si 2.41", "Si–Si 2.38", "Si–Si 2.36"]}, "at_the_highest_point_r2SCAN": {"on_the_coarser_mesh_mJ_per_m2": 1681, "nearest_inequivalent_atoms": [{"element": "Si", "height_ang": -5.12, "neighbours_ang": "3 Si at 2.328, 1 Si at 2.355", "bader_charge_e": -0.01}, {"element": "Si", "height_ang": -4.3, "neighbours_ang": "3 Si at 2.328, 1 Si at 2.361", "bader_charge_e": 0.0}, {"element": "Si", "height_ang": -1.94, "neighbours_ang": "1 Si at 2.329, 1 Si at 2.361, 2 Si at 2.372", "bader_charge_e": 0.06}, {"element": "Si", "height_ang": -1.04, "neighbours_ang": "1 Si at 2.329, 2 Si at 2.372, 2 Si at 2.811", "bader_charge_e": -0.05}, {"element": "Si", "height_ang": 1.04, "neighbours_ang": "1 Si at 2.328, 2 Si at 2.372, 2 Si at 2.811", "bader_charge_e": -0.05}], "cell_ang": [[3.773, 0.0, 0.0], [1.886, 3.267, 0.0], [-1.362, -0.786, 22.12]], "atoms_ang": ["Si 0.102 0.059 1.221", "Si 1.989 1.148 2.042", "Si 1.999 1.154 4.397", "Si 3.885 2.243 5.219", "Si 3.766 2.174 7.576", "Si -0.034 -0.020 8.477", "Si 2.653 1.532 10.555", "Si 4.512 2.605 11.455", "Si 4.393 2.537 13.811", "Si 0.621 0.358 14.634", "Si 0.629 0.363 16.989", "Si 2.516 1.453 17.810", "Si 2.514 1.452 20.165", "Si 4.401 2.541 20.986"]}}, "perfect_crystal_r2SCAN": {"space_group": "Fd-3m (227)", "unstrained_cell_to_which_the_indices_refer": {"a_ang": 5.444, "b_ang": 5.444, "c_ang": 5.444, "alpha": 90.0, "beta": 90.0, "gamma": 90.0}, "bulk_modulus_at_fixed_shape_and_sites_GPa": 97, "unstrained_gap_eV": 0.77, "stress_xx_yy_zz_GPa_tension_positive": [-4.9, -4.9, -0.1], "atoms": [{"element": "Si", "neighbours_ang": "3 Si at 2.326, 1 Si at 2.354", "bader_charge_e": 0.0}]}, "run_times": ["r²SCAN relaxation of the perfect crystal, in the DFT code (2 atoms): 6 s on 8 vCPUs (AMD EPYC).", "a search of paths of slip on the learned potential PET-MAD (8 atoms): 26 s on 16 vCPUs (AMD EPYC).", "r²SCAN single points of the perfect crystal, in the DFT code (14 atoms): 24 s on 8 vCPUs (AMD EPYC).", "r²SCAN relaxations and single points along a slip, in the DFT code, 3 runs (14 atoms): 13 to 234 s each on 16 vCPUs (AMD EPYC).", "HSE06 single points on r²SCAN's structures, in the DFT code (14 atoms): 18 s on one H200.", "PBEsol search for the perfect crystal's volume, in the DFT code (2 atoms): 4 s on 8 vCPUs (AMD EPYC).", "PBEsol single points on r²SCAN's structures, in the DFT code (14 atoms): 13 s on 16 vCPUs (AMD EPYC).", "LDA search for the perfect crystal's volume, in the DFT code (2 atoms): 4 s on 8 vCPUs (AMD EPYC).", "LDA single points on r²SCAN's structures, in the DFT code (14 atoms): 12 s on 16 vCPUs (AMD EPYC)."]}